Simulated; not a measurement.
{"reaction": "Ti(CH3)Cl3 + Si2H6 → Ti(SiH3)(CH3)Cl2 + SiH3Cl", "what": "Silylation in the gas: Cl on Ti changes places with SiH3 on the Si of Si2H6.", "about": "One reaction of two uncharged molecules in the gas. The first is a precursor for atomic layer or chemical vapour deposition, a fragment of one or the product of its earlier exchanges, and the other a co-reactant, etchant, by-product or radical that it may meet. Such reactions run where doses overlap, and are only analogues of those on a surface. The reaction was listed by rule, so the same pair may react faster in another way, and its molecules may never have been made. Each is taken as a monomer, though some, such as BH3 and many of Al's, dimerise. Formulas show which atoms are joined, and no multiple bonds.", "method": {"program": "PySCF 2.15.1, in Gaussian basis sets with density fitting. Elements beyond Kr have scalar-relativistic core potentials, and lighter ones no relativity.", "search": "The learned potential OrbMol-v2 searched each molecule's shapes, conformers and spins. It sought the path from random guesses with the bonds half made, and by drawing the free molecules together, and followed each saddle down on both sides. Isomers of one complex are taken to interconvert freely.", "structures": "The lowest few forms of each molecule and the lowest path's saddles were relaxed in ωB97X-D3(BJ), in def2-TZVP with def2-SVP on C and H. So were that path's intermediates, and the reactants' complex and the deepest one where the potential binds them by over 34 kJ/mol, in one whole spin. That functional also gave the harmonic vibrations (by finite differences), the dipoles, the Mayer bond orders and the Hirshfeld charges, whose free atoms are spherical, spin-restricted Hartree–Fock ones.", "energies": "Single points on those structures in def2-TZVPD, with no counterpoise correction. ωB97M-V is the main method, and each molecule has the spin that is lowest in it. Open shells are unrestricted, and so is a singlet saddle, pair's complex or molecule with a partly filled d shell, where ωB97X-D3(BJ) finds that lower. Those states were tested for stability only in that functional, from which the others start. The d⁰ molecules of Cr, Ru and Os were tested too, unless a doubt says otherwise, but are taken as open shells only where all four functionals prefer that by 8 kJ/mol or more, since exact exchange favours it. Other singlet molecules are restricted and untested. r²SCAN has no exact exchange, and usually puts barriers too low. Spin–orbit coupling is left out, but for the levels of free O, OH and halogen atoms, which are from separate first-order PBE0 runs in our DFT code.", "CCSD(T)": "On restricted Hartree–Fock orbitals with a frozen core, in def2-TZVPP, plus MP2's change on going to def2-QZVPP. It isn't extrapolated to a complete basis. Transition metals' outer s and p shells, and the d shells of Ga to Br and In to I, are correlated in these valence bases with no counterpoise correction, which overbinds their saddles and complexes (by up to 26 kJ/mol, or 39%, in a few tests in MP2).", "thermal_terms": "Ideal gases at 1 bar, of rigid rotors with unscaled harmonic vibrations, each in one conformer. The entropy of modes under about 100 cm⁻¹ is damped by Grimme's formula. All the methods share these terms.", "rates": "Transition-state theory from the free reactants over each saddle, with Eckart's tunnelling. That is in series with their meeting, as hard spheres 5 Å across, and with the products' parting, by detailed balance with such a meeting (or for a single product, with its falling apart at kT/h). They're forward rates, in the limit of high pressure, with any complex in a steady state. An error of 10 kJ/mol changes one eightfold at 300 °C. The shared entropies' error can be tenfold too, and isn't in the spread."}, "known_errors": ["Against measurements on small molecules, ωB97M-V missed three of our five marks. Its reaction enthalpies are off by 7 kJ/mol on average (8%) in 27 cases with no transition metal, which passed, and by 20 (24%) in 14 with one, which missed. Its 16 rates of abstraction are off threefold on average, which passed. Its 12 other rates are off twentyfold, and their changes between like cases by 106%, which missed. The worst are its only two of transition metals: Ti(NMe2)4 with NH3 is ten million times too slow, for no known reason, and Fe(CO)4 with H2, which changes spin, 20,000 times too fast. Its 20 activation energies are off by 7 kJ/mol (42%), which missed. In that order CCSD(T), which lacks that Ti case, is off by 6%, 16%, elevenfold, eightfold and 21%. Four more cases have no calculated rate. Nearly all the rates are of silanes and germanes, and none is of Mo, W, Ru, Rh or Ir, nor of an exchange between centres, a silylation, an addition to an oxo or a transfer of O.", "In 47 random cases with a rate, most of them small, a separate search from other random starts gave one over ten times higher in 1 (2%), by 300,000 times, and over ten times lower in 2.", "DFT refines only the potential's lowest saddle for a stage, unless that fails. "], "molecules": {"Ti(CH3)Cl3": {"spin": "singlet", "reacting_bonds": ["Ti–Cl 2.17 Å, order 1.15"], "dipole_D": 1.74, "symmetry_number": 3}, "Si2H6": {"spin": "singlet", "reacting_bonds": ["Si–Si 2.33 Å, order 0.95"], "charges_e": ["Si +0.20"], "dipole_D": 0.0, "symmetry_number": 6}, "Ti(SiH3)(CH3)Cl2": {"spin": "singlet", "reacting_bonds": ["Ti–Si 2.53 Å, order 0.95"], "dipole_D": 1.67, "symmetry_number": 1}, "SiH3Cl": {"spin": "singlet", "reacting_bonds": ["Si–Cl 2.05 Å, order 1.13"], "charges_e": ["Si +0.34"], "dipole_D": 1.34, "symmetry_number": 3}}, "reaction_enthalpy_at_298_K_kJ_mol": {"ωB97M-V": 86.2, "PW6B95-D3(BJ)": 95.2, "PBE0-D3(BJ)": 99.2, "r²SCAN-D4": 108.7, "CCSD(T)": 99.0, "range": "22.5 kJ/mol, 23% of their mean size", "signs": "agree"}, "of_which_zero_point_kJ_mol": -2.2, "reaction_entropy_at_298_K_J_mol_K": 23.8, "ωB97M-V_reaction_free_energy_at_1_bar_kJ_mol": {"100 °C": 78.0, "200 °C": 76.7, "300 °C": 75.5, "400 °C": 74.5}, "paths": [{"whole_spin": "singlet", "tries": 128, "path": "The lowest found. A lower one may exist.", "stages": [{"saddle_between": "the reactants' complex and the products' complex, by descents in DFT", "imaginary_mode_cm-1": "308i", "enthalpy_over_the_free_reactants_at_298_K_kJ_mol": {"ωB97M-V": 167.4, "PW6B95-D3(BJ)": 154.1, "PBE0-D3(BJ)": 158.1, "r²SCAN-D4": 170.3, "CCSD(T)": 176.5, "range": "22.4 kJ/mol, 14% of their mean size", "signs": "agree"}, "of_which_zero_point_kJ_mol": 9.7, "entropy_at_298_K_J_mol_K": -176.7, "parting": ["Ti–Cl 2.43 Å, order 0.60", "Si–Si 2.65 Å, order 0.42"], "forming": ["Ti–Si 2.53 Å, order 0.71", "Si–Cl 2.30 Å, order 0.65"], "other_bonds_between_the_two": ["Ti–Si 3.07 Å, order 0.20"], "charge_on_the_first_reactants_atoms_e": -0.09, "structure_Å": "Ti 0.00 0.00 0.00; C 0.09 -0.71 1.94; H -0.87 -1.25 1.83; H 0.00 -0.01 2.79; H 0.89 -1.44 2.13; Cl -1.94 1.05 0.05; Cl 0.99 1.31 -1.79; Cl 0.16 -1.96 -0.98; Si 1.84 1.21 1.25; H 2.46 0.68 2.48; H 2.83 2.12 0.60; H 0.67 2.11 1.50; Si 2.89 0.28 -0.99; H 3.60 -0.29 0.20; H 2.72 -0.87 -1.90; H 3.78 1.33 -1.53"}]}], "rates": {"°C": [100, 200, 300, 400], "log10_rate_constant_cm3_per_molecule_and_s": {"ωB97M-V": [-39.1, -34.0, -30.7, -28.3], "PW6B95-D3(BJ)": [-37.2, -32.5, -29.4, -27.3], "PBE0-D3(BJ)": [-37.8, -33.0, -29.8, -27.6], "r²SCAN-D4": [-39.5, -34.3, -30.9, -28.5], "CCSD(T)": [-40.4, -35.0, -31.5, -29.0], "range": [3.2, 2.5, 2.1, 1.7]}, "ωB97M-V_log10_chance_per_collision": [-29.6, -24.6, -21.3, -18.9], "ωB97M-V_limited_at_300_°C_by": "a saddle", "ωB97M-V_tunnelling_factor_at_the_highest_saddle": [1.1, 1.0, 1.0, 1.0]}, "run_times": ["search over shapes, conformers and spins, with the learned potential OrbMol-v2, 4 runs (5 to 11 atoms): 12 to 23 s each on 4 vCPUs (AMD EPYC, Intel Xeon).", "ωB97X-D3(BJ) relaxations and vibrations, and single points in four functionals, in PySCF, 2 runs (8 to 11 atoms): 237 to 342 s each on 8 vCPUs (AMD EPYC).", "ωB97X-D3(BJ) relaxations and vibrations, and single points in four functionals, in PySCF, 2 runs (5 to 8 atoms): 37 to 60 s each on 4 vCPUs (AMD EPYC).", "search for a reaction's path, with the learned potential OrbMol-v2, 2 runs (16 atoms): 256 to 412 s each on 16 vCPUs (AMD EPYC, Intel Xeon).", "ωB97X-D3(BJ) saddle search and vibrations, and single points in four functionals, in PySCF (16 atoms): 3,580 s on 8 vCPUs (AMD EPYC).", "CCSD(T) in a triple-zeta basis, and MP2 in that and a quadruple-zeta one, in PySCF (16 atoms): 4,366 s on 32 vCPUs (AMD EPYC).", "CCSD(T) in a triple-zeta basis, and MP2 in that and a quadruple-zeta one, in PySCF (8 atoms): 796 s on 8 vCPUs (AMD EPYC).", "CCSD(T) in a triple-zeta basis, and MP2 in that and a quadruple-zeta one, in PySCF, 2 runs (5 to 8 atoms): 24 to 59 s each on 4 vCPUs (AMD EPYC).", "CCSD(T) in a triple-zeta basis, and MP2 in that and a quadruple-zeta one, in PySCF (11 atoms): 587 s on 16 vCPUs (AMD EPYC)."]}